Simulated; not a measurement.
{"film": "amorphous In–Ga–Zn oxide (In:Ga:Zn = 3:2:1)", "defect": "one added Cl", "series": "Added Cl atoms in amorphous In–Ga–Zn oxide (In:Ga:Zn = 3:2:1), from site to site", "method": "Plane-wave PAW DFT in our DFT code, at the one k-point (¼, ¼, ¼) and at the film's own fixed lattice. r²SCAN found the structures, with the middle of a smooth cutoff at 330 eV in the searches and then at 540 eV. HSE06, DD-PBE0 and HISS are single points at those structures, at 510 eV. DD-PBE0 has 1/ε∞ = 0.267 of exact exchange, by the film's calculated ε∞, and HISS is a double range-separated hybrid. An even number of electrons was relaxed without spin, and then tested for a lower magnetic state in r²SCAN, but not in the hybrids. \"HSE06, relaxed\" is no single point, but has each structure converged again in HSE06. At each charge DFT relaxed starting structures about the site. Where a first round of those gave a form of the wanted sort, with an even number of electrons, a learned potential proposed more. The lowest form of that sort was taken, which needn't be the lowest in the cell. Where hops were searched, it then settled, step by step, into any lower minimum that it reaches with its charge kept, either over less than 0.2 eV or, if that minimum is no hop away, by a way no higher than its lowest hop. The film wasn't annealed about it. Only the ion Cl⁻ was searched, between the film's atoms or in the place of an O that it pushes out. The first starts lay within about 3.5 Å of the chosen O, and were followed wherever they relaxed to. A hop moves the defect by over 1.5 Å, or changes which anions are bonded to each other. It keeps its charge all the way, and in r²SCAN has a barrier back of at least 0.15 eV. Ways on which the charge leaves for a band weren't aimed at, and don't count. A move of under 2.5 Å counts only if the ion both loses a metal and gains one. Changing places with an O was hardly searched. A hop may only cross the void that it's in, and leaving that can take several times as much, so the lowest doesn't show how mobile it is. A hop's barrier is r²SCAN's highest saddle over the start, with no zero-point energy or correction for images. Where it has several, those within 0.1 eV of that one were tested too, and some lower ones, as where its prefactor is large. Its rate adds the waiting time over any of them that lengthens the wait by a quarter or more in some method. An untested one may still be the slowest. A rate is along that one way, and counts no time in any minimum but the start. A hop's end may fall further. A single hop may be undone, so these aren't the activation energies of diffusion. Climbing-image nudged elastic bands (NEBs) ran towards the likeliest neighbouring minima. A saddle was sought at each hump, and any that converged was relaxed down both sides, until saddles, or NEBs with no hump, joined the two ends, or a few rounds had run. The lowest hops found are given, with each sort of end in turn. Rates are from harmonic transition-state theory with quantum modes and no thermal expansion, times Skodje and Truhlar's tunnelling factor for a parabolic barrier. A prefactor is one saddle's rate divided by exp(−barrier/kT), so it includes the zero-point energy, which the barrier leaves out. Every method's rate has r²SCAN's prefactor, in which any other mode within 15 cm⁻¹ of zero counts as 15. The modes are the whole cell's, at the lower cutoff. Structures and charges are r²SCAN's. A way that was still unjoined after a few rounds of NEBs was dropped, unless those put it under every joined hop, in which case more were run. In, Ga and Zn count as bonded to O, F or N within 2.65, 2.35 and 2.5 Å, and to Cl within 0.35 more. Two anions are bonded within 2.1 Å, or 2.3 with Cl. A metal's count of O leaves out an added O₂. Its bond to O is broken or made if it passes that length by 0.15 Å on both sides.", "film's_making": "The film is modelled by 8 cubic, periodic and stoichiometric cells of 174 atoms, with no surface and no hydrogen of their own. A learned potential cooled each from a melt, at 10 K/ps from 1,900 to 700 K, at no pressure. r²SCAN relaxed the cells to zero pressure, though a cube keeps a shear stress of about 1 GPa, and aged them: it put a vacancy (neutral, and +2) or a proton at each O, or a hydride beside each metal atom, relaxed, undid that and relaxed again, and kept any form that was over 0.04 eV lower with no O–O or metal–metal bond. A wider search can still find lower ones. A sputtered or ALD film isn't made so, and its structure may differ.", "known_errors": "At 14 sites of seven such defects in two compositions, r²SCAN's search was repeated with about twice the starts and paths. Two, of F and Cl in an O's place, found lower starts and hadn't ended. Of the others' 14 lowest barriers, eight stayed within 0.05 eV, and six fell, by 3 to 23%, so a lower hop is often missed. Converged again in cells four times as large, in r²SCAN at the lower cutoff, 13 barriers moved by 0.06 eV (root mean square; 4% of their mean), and one of them by about 20%. Another, which moves 26 atoms, didn't converge there. At the same structures, 94 r²SCAN barriers, none of them O₂'s, differed in VASP by 0.05 eV (root mean square; 4% of their mean), and the oxide ion's by 9%. Against the RPA at the same structures, 131 barriers of F, Cl, N₂ and the oxide ion differed by 8% in r²SCAN, 4% in HSE06, 5% in DD-PBE0 and 14% in HISS (root mean squares, over their mean of 1.3 eV). These defects' prefactors weren't tested, and nor was the harmonic approximation.", "lab_check": "We know of no measured barrier or rate that is surely this defect's, so these values are unchecked.", "cell": {"atoms": "In36 Ga24 Zn12 O102", "side_Å": 13.09, "film's_density_g/cm³": 6.15}, "site": "cell 6, site 150, an O that was chosen at random, apart from its cell's others", "charges": [{"charge": "−1", "start": {"it_is": "a chloride ion", "its_anions": [{"atom": "Cl", "its_metals_(and_how_many_O_each_has)": "In at 2.48 Å (5 O), In at 2.60 Å (5 O), In at 2.77 Å (5 O)", "Bader_charge_e": -0.69}]}, "search": "21 relaxations at neighbouring places, 36 NEBs and 24 saddles, some of which may be the same", "hops": [{"hop": "Cl moves to another place", "its_move_Å": 2.86, "its_metals": {"kept": "In", "lost": "In2", "gained": "Ga"}, "saddles_on_the_way": 3, "film's_change": {"furthest_move": "Cl by 2.86 Å", "move_over_0.5_Å": "1 Cl, 9 O, 1 In and 1 Ga", "bonds_broken": "1 In–O and 2 Ga–O", "bonds_made": "4 In–O, 1 Ga–O and 1 Zn–O"}, "saddle": {"its_unstable_mode_moves_most": "O", "its_anions": [{"atom": "Cl", "its_metals_(and_how_many_O_each_has)": "In at 2.42 Å (5 O), Ga at 2.43 Å (4 O)", "Bader_charge_e": -0.69}], "moving_O's_metals": "Ga at 1.82 Å (4 O), Ga at 1.83 Å (4 O), In at 2.19 Å (6 O)", "atoms_within_3.5_Å_of_the_moving_O_xyz": "O 0.00 0.00 0.00; Ga 1.32 0.96 0.81; Ga -1.66 -0.20 -0.74; In 1.22 -1.66 -0.76; O -1.04 -1.86 -1.30; O 2.43 -0.58 0.69; O -2.71 -0.37 0.79; O 2.11 2.06 -0.43; O 0.71 1.74 2.34; Cl -2.24 2.11 -0.27; In -1.82 -1.72 2.08; O -2.42 0.18 -2.40; O 0.31 -0.05 -3.47", "imaginary_wavenumber_cm⁻¹": 72}, "end": {"it_is": "a chloride ion", "its_anions": [{"atom": "Cl", "its_metals_(and_how_many_O_each_has)": "Ga at 2.33 Å (4 O), In at 2.54 Å (5 O)", "Bader_charge_e": -0.68}]}, "end_over_the_start_eV": {"r²SCAN": 1.14, "HSE06": 1.17, "DD-PBE0": 1.16, "HISS": 1.15, "HSE06, relaxed": 1.19}, "barrier_eV": {"r²SCAN": 1.5, "HSE06": 1.39, "DD-PBE0": 1.37, "HISS": 1.27, "HSE06, relaxed": 1.39}, "barrier's_range_across_methods": {"eV": 0.23, "percent_of_their_mean": 16}, "zero-point_change_eV": 0.05, "rates": {"100 °C": {"prefactor_THz": 2.8, "log10_of_the_rate_per_second": {"r²SCAN": -7.8, "HSE06": -6.4, "DD-PBE0": -6.1, "HISS": -4.8, "HSE06, relaxed": -6.3}, "range_in_decades": 3.1}, "250 °C": {"prefactor_THz": 3.8, "log10_of_the_rate_per_second": {"r²SCAN": -1.9, "HSE06": -0.8, "DD-PBE0": -0.6, "HISS": 0.3, "HSE06, relaxed": -0.8}, "range_in_decades": 2.2}, "400 °C": {"prefactor_THz": 4.4, "log10_of_the_rate_per_second": {"r²SCAN": 1.4, "HSE06": 2.2, "DD-PBE0": 2.4, "HISS": 3.1, "HSE06, relaxed": 2.2}, "range_in_decades": 1.7}}}, {"hop": "Cl moves to another place", "its_move_Å": 2.06, "its_metals": {"kept": "none", "lost": "In3", "gained": "InGa"}, "saddles_on_the_way": 5, "film's_change": {"furthest_move": "O by 2.35 Å", "move_over_0.5_Å": "10 O, 1 Cl, 1 Ga, 1 In and 1 Zn", "bonds_broken": "4 In–O and 5 Ga–O", "bonds_made": "3 In–O, 3 Ga–O and 2 Zn–O"}, "saddle": {"its_unstable_mode_moves_most": "O", "its_anions": [{"atom": "Cl", "its_metals_(and_how_many_O_each_has)": "In at 2.69 Å (5 O), In at 2.69 Å (5 O), In at 2.85 Å (5 O)", "Bader_charge_e": -0.7}], "moving_O's_metals": "Ga at 1.75 Å (4 O), In at 1.97 Å (5 O)", "atoms_within_3.5_Å_of_the_moving_O_xyz": "O 0.00 0.00 0.00; Ga 1.34 -1.00 0.52; In -0.32 1.66 -1.01; O 0.39 -2.58 0.15; O -1.44 2.39 0.71; O 1.26 -0.92 2.42; O -2.01 0.92 -1.99; Ga -0.68 -2.38 -1.66; Cl 2.35 1.45 -1.14; O -1.39 -0.74 2.77; O -2.28 -2.23 -0.63; Ga 0.05 0.26 3.25; O 3.03 -1.33 -0.10; O 0.45 -1.44 -3.04", "imaginary_wavenumber_cm⁻¹": 102}, "end": {"it_is": "a chloride ion", "its_anions": [{"atom": "Cl", "its_metals_(and_how_many_O_each_has)": "Ga at 2.41 Å (4 O), In at 2.51 Å (5 O)", "Bader_charge_e": -0.67}]}, "end_over_the_start_eV": {"r²SCAN": 1.46, "HSE06": 1.51, "DD-PBE0": 1.52, "HISS": 1.61, "HSE06, relaxed": 1.53}, "barrier_eV": {"r²SCAN": 2.13, "HSE06": 2.25, "DD-PBE0": 2.27, "HISS": 2.46, "HSE06, relaxed": 2.21}, "barrier's_range_across_methods": {"eV": 0.33, "percent_of_their_mean": 15}, "zero-point_change_eV": -0.03, "rates": {"100 °C": {"prefactor_THz": 3.5, "log10_of_the_rate_per_second": {"r²SCAN": -16.3, "HSE06": -17.9, "DD-PBE0": -18.2, "HISS": -20.7, "HSE06, relaxed": -17.4}, "range_in_decades": 4.5}, "250 °C": {"prefactor_THz": 3.1, "log10_of_the_rate_per_second": {"r²SCAN": -8.0, "HSE06": -9.2, "DD-PBE0": -9.4, "HISS": -11.2, "HSE06, relaxed": -8.8}, "range_in_decades": 3.2}, "400 °C": {"prefactor_THz": 3.0, "log10_of_the_rate_per_second": {"r²SCAN": -3.5, "HSE06": -4.4, "DD-PBE0": -4.5, "HISS": -6.0, "HSE06, relaxed": -4.1}, "range_in_decades": 2.5}}, "notes": ["Much of the cell rearranges on the way, so its barrier and prefactor may depend strongly on the cell's size."]}], "barriers_of_the_other_hops_that_were_found,_in_r²SCAN_at_the_lower_cutoff_eV": [2.14, 2.2, 2.27, 2.33, 2.79]}], "note_on_the_runs": "A run of rough relaxations has up to four, with the time of all and the steps of the longest.", "run_times": ["rough r²SCAN relaxations of a search, in our DFT code, 6 runs (175 atoms): 153 to 1,454 s each on 4 vCPUs (AMD EPYC, AMD EPYC 9755, Intel Xeon).", "rough r²SCAN bands, with their saddles and descents, in our DFT code, 36 runs (175 atoms): 221 to 4,980 s each on 4 vCPUs (AMD EPYC, AMD EPYC 9755, Intel Xeon).", "r²SCAN saddle search and single point, in our DFT code, 2 runs (175 atoms): 320 to 381 s each on 8 vCPUs (AMD EPYC, Intel Xeon).", "single points in HSE06, DD-PBE0, HISS, with the search for lower states, in our DFT code, 4 runs (175 atoms): 41 to 44 s each on one H100.", "HSE06 saddle search and single point, in our DFT code, 2 runs (175 atoms): 38 to 61 s each on one H100.", "r²SCAN relaxation and single point, in our DFT code, 2 runs (175 atoms): 226 to 270 s each on 8 vCPUs (AMD EPYC, Intel Xeon).", "HSE06 relaxation and single point, in our DFT code, 2 runs (175 atoms): 24 to 25 s each on one H100.", "the whole cell's rough r²SCAN force constants, by finite differences, in our DFT code, 3 runs (175 atoms): 197 to 212 s each on one H100."]}